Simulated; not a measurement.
{"material": "PtZn", "structure_type": "space group P4/mmm", "space_group": "P4/mmm (123)", "method": "Plane-wave PAW DFT, on a perfect, fully ordered crystal. r²SCAN, PBEsol and RPBE each relaxed it at 0 K within its space group, and searched its primitive cell for a lower electronic or magnetic state. Each keeps its own lattice. The main method is r²SCAN, whose lattice and moments any further method takes, with no such search. Spin–orbit coupling is left out unless it's named. The values are thermal means at 295 K over the interpolated bands' Fermi surface, of both spins. ρλ is the resistivity times the mean free path if every state has the same path, and at equal specularity and reflection a lower one usually means that walls and grain boundaries cost less. Its mean is that of the mean conductivity. The ballistic conductance is per area of the named plane. Sheets are counted in the double-zone scheme where the space group sticks bands together. These values have no lab check of their own.", "conventional_cell_by_method": {"r²SCAN": {"a_A": 2.8535, "c_A": 3.4755}, "PBEsol": {"a_A": 2.8349, "c_A": 3.4734}, "RPBE": {"a_A": 2.8988, "c_A": 3.56}}, "primitive_cell_in_r²SCAN": {"vectors_A": [[2.8535, 0.0, 0.0], [0.0, 2.8535, 0.0], [0.0, 0.0, 3.4755]], "fractional_sites": [["Pt", 0.0, 0.0, 0.0], ["Zn", 0.5, 0.5, 0.5]]}, "by_method": {"r²SCAN": {"rho_lambda_1e-16_ohm_m2": {"along a": 12.9, "along c": 7.97, "mean": 10.7}, "ballistic_conductance_1e15_S_m2": {"(001)": 0.856, "(100)": 0.659, "(110)": 0.606, "(101)": 0.718, "(111)": 0.675, "mean over all planes": 0.702}, "area_of_both_spins_per_A2": 28.6, "mean_speed_1e5_m_s": 12.7, "states_per_eV_and_atom": 0.209}, "PBEsol": {"rho_lambda_1e-16_ohm_m2": {"along a": 12.7, "along c": 7.79, "mean": 10.5}, "ballistic_conductance_1e15_S_m2": {"(001)": 0.875, "(100)": 0.672, "(110)": 0.619, "(101)": 0.731, "(111)": 0.688, "mean over all planes": 0.716}, "area_of_both_spins_per_A2": 29.2, "mean_speed_1e5_m_s": 12.0, "states_per_eV_and_atom": 0.219}, "RPBE": {"rho_lambda_1e-16_ohm_m2": {"along a": 13.2, "along c": 8.27, "mean": 11.0}, "ballistic_conductance_1e15_S_m2": {"(001)": 0.829, "(100)": 0.644, "(110)": 0.59, "(101)": 0.695, "(111)": 0.655, "mean over all planes": 0.681}, "area_of_both_spins_per_A2": 27.8, "mean_speed_1e5_m_s": 11.6, "states_per_eV_and_atom": 0.236}, "r²SCAN with spin–orbit coupling": {"rho_lambda_1e-16_ohm_m2": {"along a": 13.3, "along c": 8.36, "mean": 11.1}, "ballistic_conductance_1e15_S_m2": {"(001)": 0.816, "(100)": 0.639, "(110)": 0.583, "(101)": 0.692, "(111)": 0.65, "mean over all planes": 0.676}, "area_of_both_spins_per_A2": 27.5, "mean_speed_1e5_m_s": 11.9, "states_per_eV_and_atom": 0.214}, "LAK": {"rho_lambda_1e-16_ohm_m2": {"along a": 12.7, "along c": 8.08, "mean": 10.7}, "ballistic_conductance_1e15_S_m2": {"(001)": 0.848, "(100)": 0.664, "(110)": 0.614, "(101)": 0.72, "(111)": 0.679, "mean over all planes": 0.704}, "area_of_both_spins_per_A2": 28.7, "mean_speed_1e5_m_s": 12.9, "states_per_eV_and_atom": 0.206}, "TASK": {"rho_lambda_1e-16_ohm_m2": {"along a": 12.7, "along c": 8.1, "mean": 10.7}, "ballistic_conductance_1e15_S_m2": {"(001)": 0.846, "(100)": 0.662, "(110)": 0.611, "(101)": 0.718, "(111)": 0.676, "mean over all planes": 0.701}, "area_of_both_spins_per_A2": 28.6, "mean_speed_1e5_m_s": 13.6, "states_per_eV_and_atom": 0.198}, "HSE06": {"rho_lambda_1e-16_ohm_m2": {"along a": 13.4, "along c": 7.83, "mean": 10.8}, "ballistic_conductance_1e15_S_m2": {"(001)": 0.862, "(100)": 0.644, "(110)": 0.586, "(101)": 0.712, "(111)": 0.665, "mean over all planes": 0.693}, "area_of_both_spins_per_A2": 28.3, "mean_speed_1e5_m_s": 14.4, "states_per_eV_and_atom": 0.184}}, "mean_rho_lambda": {"range_across_methods_as_percent_of_their_mean": 5.8, "over_copper's_in_the_same_functional": {"r²SCAN": 1.63, "PBEsol": 1.61, "RPBE": 1.59, "r²SCAN with spin–orbit coupling": 1.69, "LAK": 1.62, "TASK": 1.63, "HSE06": 1.64}}, "sheets_in_r²SCAN_at_0_K_with_at_least_1_percent_of_the_area": [{"copies": 1, "form": "open", "percent_of_the_area": 48.0, "mean_speed_1e5_m_s": 12.9}, {"copies": 1, "form": "closed, around holes", "percent_of_the_area": 45.0, "mean_speed_1e5_m_s": 13.4}, {"copies": 1, "form": "closed, around holes", "percent_of_the_area": 6.8, "mean_speed_1e5_m_s": 5.49}], "percent_of_the_projected_states_within_0.1_eV_of_the_Fermi_level_in_r²SCAN": {"Pt s": 15, "Pt p": 13, "Pt d": 44, "Zn s": 14, "Zn p": 13, "Zn d": 2}, "run_times": ["r²SCAN relaxation of the crystal, with a search for lower electronic states, in the DFT code (2 atoms): 44 s on 32 vCPUs (AMD EPYC 9755).", "PBEsol relaxation of the crystal, with a search for lower electronic states, in the DFT code (2 atoms): 36 s on 32 vCPUs (AMD EPYC 9755).", "RPBE relaxation of the crystal, with a search for lower electronic states, in the DFT code (2 atoms): 29 s on 32 vCPUs (AMD EPYC 9755).", "r²SCAN Fermi surface, in the DFT code (2 atoms): 9 s on 16 vCPUs (AMD EPYC).", "PBEsol Fermi surface, in the DFT code (2 atoms): 11 s on 16 vCPUs (Intel Xeon).", "RPBE Fermi surface, in the DFT code (2 atoms): 7 s on 16 vCPUs (Intel Xeon).", "r²SCAN with spin–orbit coupling Fermi surface, in the DFT code (2 atoms): 17 s on 16 vCPUs (AMD EPYC 9755).", "LAK Fermi surface, in the DFT code (2 atoms): 10 s on 16 vCPUs (Intel Xeon).", "TASK Fermi surface, in the DFT code (2 atoms): 7 s on 16 vCPUs (AMD EPYC 9755).", "HSE06 Fermi surface, in the DFT code (2 atoms): 36 s on 16 vCPUs (Intel Xeon)."]}